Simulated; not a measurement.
{"formula": "FrReO4", "space_group": "I4_1/a", "property": "effective masses", "method": {"name": "r²SCAN without spin–orbit coupling or phonons, as the bare bands' conductivity masses, averaged over each edge's carriers at 300 K", "program": "The DFT code and BoltzTraP2 26.3.1"}, "notes": ["A carrier's mass is the harmonic mean over directions.", "The distance to the next band is the least at one k-point, among the states within 0.1 eV of the edge.", "Spin–orbit coupling on its heavy atoms can change the masses markedly.", "Values are capped at 50 mₑ. A heavier mass is only rough, and the interpolation's noise can make it far too light.", "Coordinates of k are in the reciprocal axes of the conventional cell.", "The remaining notes are on the crystal's structure and ground state.", "Nearly all the compounds of Fr from which the hull is built are copies of like elements' compounds, so a missing competing phase is likelier than usual.", "The gap in r²SCAN is typically 20 to 30% too narrow, by our tests."], "caution": "Some of these results are doubtful; see the notes after them.", "values": {"electron_mass_mₑ": 2.9, "electron_masses_by_direction_mₑ": {"in the ab plane": 2.2, "along c": 7.7}, "electron_density_of_states_mass_mₑ": 2.8, "effective_density_of_conduction_states_at_300_K_per_cm3": 1.2e+20, "conduction_bottom_at": "Γ", "distance_to_the_next_conduction_band_eV": 0.01, "hole_mass_mₑ": 16, "hole_masses_by_direction_mₑ": {"in the ab plane": 12, "along c": "over 50"}, "hole_density_of_states_mass_mₑ": 30, "effective_density_of_valence_states_at_300_K_per_cm3": 4.1e+21, "valence_top_at": "near k = (0.16, 0.11, 0)", "distance_to_the_next_valence_band_eV": 0.0}, "structure": {"origin_choice": 2, "cell": {"a": 6.2, "c": 14.128}, "sites": [["Fr", "4a", 0, 0.25, 0.125], ["Re", "4b", 0, 0.25, 0.625], ["O", "16f", 0.0955, 0.0424, 0.6953]], "relaxed_in": "r²SCAN", "starting_structure": "a guess, made by putting other elements into another crystal's structure, with its cell estimated from like compounds, by learned potentials and a fit to DFT's volumes"}, "ground_state": {"method": "r²SCAN", "program": "dft", "energy_above_hull_meV_per_atom": 0, "magnetic_order": "none"}, "notes_on_the_results": {"notes": ["The valence band comes within 0.02 eV of its top at Γ too.", "Holes, whose edge lies at a point near k = (0.16, 0.11, 0): 12.0 mₑ in the ab plane and 51 along c, with a harmonic mean of 16.1. Their band comes within 0.02 eV of that edge at Γ, where the gap counts as direct. Their density-of-states mass, with all bands and valleys, is 29.7 mₑ. At the edge's own wavevector, the next band lies 0.06 eV lower. Among the states within 0.1 eV of the edge, that vertical distance falls to zero."], "on_the_method": {"known_error": "We have no test on bands as narrow as its holes', whose masses depend strongly on the functional, and whose real carriers often hop as small polarons, while in our tests the electrons' masses of 12 semiconductors were 8% off HSE06's."}}, "run_times": {"this_property": ["r²SCAN single point with band energies, 2 runs (12 atoms, 32 k-points): 16 s (bands at 1 k-point) and 27 s (bands at 34 k-points) on 4 vCPUs (Intel Xeon).", "r²SCAN single point with band energies, 4 runs (12 atoms, 32 k-points): from 17 s (bands at 227 k-points) to 40 s (bands at 320 k-points) on 16 vCPUs (Intel Xeon), summing to 1.9 min.", "BoltzTraP2, band interpolation and Boltzmann transport (12 atoms, 12 bands, 452 irreducible k-points): 9 s on 4 vCPUs (AMD EPYC).", "Together these used 34 vCPU-minutes."]}}